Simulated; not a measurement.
{"formula": "Mg4P6N12Se", "space_group": "I-43m", "property": "lattice thermal conductivity", "of": {"temperature_K": 300}, "method": {"name": "the phonons' Boltzmann equation with three-phonon, four-phonon and isotope scattering, and wave-like tunnelling between branches, on forces from r²SCAN", "program": "The DFT code, phono3py 4.13 and FourPhonon 1.3, with our own scripts for the force constants and the isotopes' scattering", "known_error": "In our test of r²SCAN near 300 K on 44 crystals that are bonded in three dimensions, it lay typically 13% above single crystals' measured values and 50% above polycrystals', and one in ten was off by a factor of 2. Our tests used an earlier version of our scripts."}, "notes": ["The crystal is taken as perfectly ordered, and any mixing of its elements on one kind of site, as in a solid solution, would usually lower the conductivity, and greatly if their masses differ widely.", "The conductivity is a mean over directions, for the perfect lattice as it is at 0 K, whether or not that survives to this temperature.", "The force constants were fitted to the forces in 48 randomly displaced supercells, with Born charges found by perturbation theory with r²SCAN.", "The strongest bonds set the cubic forces' share, which says little of a loosely held atom.", "The carriers' medians are weighted by the heat that each mode carries, and that of the free path needn't be the product of the other two. These medians follow whichever modes still carry the heat, so more scattering can raise them.", "Branches are counted from the lowest at each wavevector.", "The phonons' mesh has 343 wavevectors, and a listed mode's share of the heat is that of all its equivalent wavevectors together. The modes nearest Γ also stand for the longer waves that the mesh misses, so their shares, and those of the lowest frequencies, depend on the mesh.", "Tunnelling between branches is in the conductivity, and is left out of the shares of the heat and of the medians.", "The grains' walls are taken to scatter every phonon.", "Wavevectors q are in the reciprocal axes of the conventional cell.", "The remaining notes are on the crystal's structure and ground state.", "The gap in r²SCAN is typically 20 to 30% too narrow, by our tests."], "values": {"conductivity_W_per_m_K": 31, "isotopically_pure_conductivity_W_per_m_K": 32, "conductivity_in_100_nm_grains_W_per_m_K": 9.8, "frequency_below_which_heat_is_carried_in_100_nm_grains_cm-1": {"50%": 147, "90%": 355}, "percent_of_heat_by_the_lowest_three_branches_in_100_nm_grains": 40, "lattice_thermal_diffusivity_mm2_per_s": 16, "isochoric_heat_capacity_MJ_per_m3_K": 1.94, "heat_carriers": {"median_free_path_nm": null, "median_speed_km_per_s": 4.4, "median_lifetime_ps": null, "percent_of_heat_capacity_that_carries_half_the_heat": null}, "frequency_below_which_heat_is_carried_cm-1": {"50%": 69, "90%": 191}, "percent_of_heat_by_frequency_cm-1": {"0 to 50": 32, "50 to 100": 43, "100 to 150": 6, "150 to 200": 10, "200 to 250": 3, "250 to 300": 2, "over 300": 4}, "percent_of_heat_by_branch": {"1": 31, "2": 31, "3": 13, "4": 3, "5": 2, "6": 5, "7 to 69": 14}, "modes_that_carry_the_most_heat": [{"branch": 2, "at": "q = (1/7, 1/7, 0)", "equivalent_wavevectors": 12, "frequency_cm-1": 44, "speed_km_per_s": 5.2, "lifetime_ps": null, "percent_of_heat": null}, {"branch": 1, "at": "q = (1/7, 1/7, 0)", "equivalent_wavevectors": 12, "frequency_cm-1": 35, "speed_km_per_s": 4.3, "lifetime_ps": null, "percent_of_heat": null}, {"branch": 3, "at": "q = (1/7, 1/7, 0)", "equivalent_wavevectors": 12, "frequency_cm-1": 74, "speed_km_per_s": 8.7, "lifetime_ps": null, "percent_of_heat": null}, {"branch": 1, "at": "q = (2/7, 1/7, 1/7)", "equivalent_wavevectors": 24, "frequency_cm-1": 64, "speed_km_per_s": 4.2, "lifetime_ps": null, "percent_of_heat": null}, {"branch": 2, "at": "q = (2/7, 1/7, 1/7)", "equivalent_wavevectors": 24, "frequency_cm-1": 69, "speed_km_per_s": 4.5, "lifetime_ps": null, "percent_of_heat": null}, {"branch": 1, "at": "q = (2/7, 0, 0)", "equivalent_wavevectors": 6, "frequency_cm-1": 61, "speed_km_per_s": 4.9, "lifetime_ps": null, "percent_of_heat": null}, {"branch": 2, "at": "q = (2/7, 0, 0)", "equivalent_wavevectors": 6, "frequency_cm-1": 61, "speed_km_per_s": 4.9, "lifetime_ps": null, "percent_of_heat": null}, {"branch": 1, "at": "q = (2/7, 2/7, 0)", "equivalent_wavevectors": 12, "frequency_cm-1": 69, "speed_km_per_s": 4.0, "lifetime_ps": null, "percent_of_heat": null}], "heat_capacity_weighted_anharmonic_linewidth_percent_of_frequency": 0.57, "cubic_forces_at_classical_thermal_displacements_percent_of_harmonic": 12, "four_phonon_percent_of_heat_carrying_phonons_scattering": 3, "tunnelling_percent_of_conductivity": 1}, "structure": {"cell": {"a": 8.331}, "sites": [["Mg", "8c", 0.177, 0.177, 0.177], ["P", "12d", 0.25, 0.5, 0], ["N", "24g", 0.1436, 0.1436, 0.4202], ["Se", "2a", 0, 0, 0]], "relaxed_in": "r²SCAN", "starting_structure": "a guess, made by putting other elements into another crystal's structure, and relaxing or resizing it with learned potentials"}, "ground_state": {"method": "r²SCAN", "program": "dft", "energy_above_hull_meV_per_atom": 0, "magnetic_order": "none"}, "notes_on_the_results": {"notes": ["The isotopes' scattering is by Tamura's formula, with each atom's density of modes from our own sum over 14,492 wavevectors, in place of phono3py's widths. The Boltzmann equation's time includes two further solutions that were made as checks.", "The conductivity may not be converged, since in the relaxation-time approximation it changes by 13% between a coarser mesh of phonons and this one.", "In a piezoelectric crystal single modes' lifetimes are sensitive to the dynamical quadrupoles, which are left out. So the listed modes have no lifetimes or shares of the heat, and only the speed is given for the carriers.", "The conductivity would be 4% higher without four-phonon scattering, and unchanged in the relaxation-time approximation.", "Our own correction for the longest sound waves, which phono3py's mesh samples poorly, gives 21% of the conductivity.", "Tunnelling isn't calculated again for the mean values without four-phonon scattering, with one isotope of each element and in grains, but is held at 0.40 W/(m K).", "By the fitted force constants, the lowest optical mode at Γ is 134 cm⁻¹, with 71% of its kinetic energy on Se and 13% on Mg; and the lowest mode of the waves that double the cell, at N, is 92 cm⁻¹, with 59% of its kinetic energy on Se, 18% on Mg, 13% on N and 10% on P.", "A separate calculation of its harmonic spectrum, by frozen waves, found no imaginary mode at its own wavevectors."]}, "run_times": {"this_property": ["Drawing of randomly displaced supercells: 2 s on 4 vCPUs (AMD EPYC).", "r²SCAN single point, 32 runs: from 9 s (115 atoms, 2 k-points) to 30 s (115 atoms, 9 k-points) on 16 vCPUs (AMD EPYC), summing to 7.3 min.", "r²SCAN single point, 20 runs: from 14 s (69 atoms, 2 k-points) to 31 s (92 atoms, 2 k-points) on 4 vCPUs (AMD EPYC), summing to 6.8 min.", "r²SCAN DFPT permittivity and Born charges with their ground state (23 atoms, 32 k-points, further k-points of its own for the field's response): 15 s on 16 vCPUs (AMD EPYC).", "phono3py and FourPhonon, phonon Boltzmann transport with three-phonon scattering and randomly sampled four-phonon processes, after a fit of force constants to given forces (23 atoms, 343 three-phonon q-points): 3.4 min on 16 vCPUs (AMD EPYC).", "Together these used 3.4 vCPU-hours."]}}